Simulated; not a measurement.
{"series": "Thermal ALD on Al₃Ta(110) with Al(CH3)3 and then H2", "what_changes": "the metal's precursor", "about": "These values are gathered from the members' own records, and the series may have further members that aren't given here. A pair of members is compared in the methods that have both. The methods disagree on it if two put it in opposite orders, each by more than any stated margin, and it's otherwise too close to tell if one is within that margin. Signs are counted likewise. A percentage is null where the mean size is within the margin. Agreement between methods doesn't show that they're right.", "quantities": [{"quantity": "the lowest temperature at which the film grows, limited or not, in K", "methods_and_checks": ["Our own mean-field simulations of thermal ALD on one face of the film, every 25 °C from 50 to 650 °C, with rate constants from plane-wave DFT: rev-vdW-DF2's structures and vibrations, and each functional's single points. The model has only the film's own surface and buries free carbon only where a quantity says so, so it can miss the decomposition that ends a real window. It assumes that by-products never return, so that an uphill cycle can run, that a dose of Si or B limits itself, and that just one layer of a compound film can react in a cycle, and mixes freely. It also assumes that H and a co-reactant's own species don't crowd the precursor's, though in DFT's layers they do. Many windows rest on that, so a note gives rev-vdW-DF2's value with shared crowding where it differs. Each cycle has its own list of steps, whose choice can change a carbon-bearing precursor's growth hundreds of times, and decide whether there is any. A full layer can jam, since a step's products need their whole size in it, which can give a false lack of growth. Growth can be very sensitive to those sizes: making one residue 7% smaller cut one cycle's a hundredfold, and giving fragments that differ only in H their own sizes, in place of one, moved some onsets by over 200 K, in several functionals alike. Growth counts as the film's where it's near its composition, the precursor doesn't go on depositing with its residues, and no one foreign solid stays favoured, with over one atom a nm² of its foreign elements on the face, through all the doses (in unlimited growth, the precursor's) of the last cycle, or of most of the last ones where they swing. One usually is after some dose, so a real film may be impure. Growth doesn't count as self-limited where a longer dose of the precursor, or of a co-reactant with Al or Zn, was found to raise the deposit steeply, to several layers. All four functionals put every checked deposition from a halide, a carbonyl or RuO4 too far uphill, by about half of its enthalpy's mean size, so a lack of growth, or etching, may be false even where they agree. This model missed our pass mark against published processes (70% of each outcome right, and temperatures within 50 K, better than guessing their median and 75% in order). So did an earlier version, whose cases guided its changes. It ran at its own doses, on flat faces, and is fitted to no case, but wasn't built blind to any. Growth counted, self-limited or not, at any temperature that the paper tried, unless one foreign solid stayed favoured. The figures are rev-vdW-DF2's. Its new cases are too few for a pass. Of 6 processes that grew the metal, it grew it in 3, but all of those are just old cases with one more dose. In 6 that grew an oxide or a nitride, it grew no metal, but nothing else either. For 7 precursors, its temperatures of decomposition were a mean 219 K from the published ones (42% of the absolute temperature; +162 K with its sign), or 120 K (23%; +40 K) if their carbon can become graphite, against 85 K for guessing their median. Many of the published ones are only upper bounds, and one is disputed. On the old cases, which are no test of the changes, it grew the metal in 19 of the 24 that did (RPBE in 4, and rev-vdW-DF2 in 2 if every adsorbate crowds every other), and wrongly in 3 of the 11 that didn't. It was off by 78 K (16%; +58 K) in 18 lowest reported temperatures of growth, against 47 K for guessing, and by 267 K (50%; +255 K) in 8 of decomposition, or 126 K (24%; +37 K) with graphite, against 86 K. Temperatures outside 50 to 650 °C count as those ends, and without graphite 9 of the 15 precursors didn't decompose below 650 °C. Most of the processes that grew the metal burn the ligands of Ru, Rh or Ir, and none confirms the model's growth from a chloride, or of a silicide or an aluminide. The model also missed our pass mark on published processes for Co, Cu, Ni, Pt, W and four nitrides, with no silicide or aluminide among them. They were listed beforehand, but the model was then changed after runs on closely related cycles, and a few weren't calculated. In rev-vdW-DF2 it grew the metal in 13 of 15 that did (7 if every adsorbate crowds every other, and 4 in RPBE), though two of those were only a Cu precursor's own decomposition. The count stayed at 13 until more of nitrogen's steps were added, which made it 14, but that came after these results had been seen, so the gain is no test. It grew the metal in just 2 of 12 more that had been set aside as poorer tests. It grew a conducting nitride in 2 of 10 that did, and only from 450 °C. Of 28 that gave an oxide, another nitride or nothing, it wrongly grew the conductor in 11 (4 with that crowding), and nothing in 14. With O₂ or O₃ as the only co-reactant, all 12 processes of Co, Cu, Ni and W really gave oxides, but it gave the metal in 7. It was off by a mean 122 K (23% of the absolute temperature; +89 K with its sign) in 11 lowest reported temperatures of growth, most of all on the nitrides, against 79 K for guessing their median. In 11 temperatures of decomposition, many only bounds and none on Cu or Ni, it was off by 264 K (51%; +264 K), or 135 K (26%; +84 K) with graphite, against 66 K. Those figures count as 650 °C the 2 that didn't grow below that, and the 7 that didn't decompose (1 with graphite)."], "members": [{"member": "Ta((CH3)3CN)(N(CH3)2)3", "note": "None up to 923 K in rev-vdW-DF2, r²SCAN+rVV10, optB88-vdW and RPBE. Any metal from the precursor by itself grows at this compound face's rates, though it would soon cover the face, so such growth may be false. The precursor's carbon has no sink in the model's main runs, so any that stays shuts the face, and limits the growth by assumption. A lack of deposition by the precursor alone, or a window's upper end, is therefore no sign that it's stable. In the other limit, if its carbon can also become graphite with no barrier, which may be too easy, the precursor alone first goes on depositing at 350 °C in rev-vdW-DF2."}, {"member": "Ta(CH3)3Cl2", "note": "None up to 923 K in rev-vdW-DF2 and RPBE. How much of it would form wasn't calculated. Any metal from the precursor by itself grows at this compound face's rates, though it would soon cover the face, so such growth may be false. The precursor's carbon has no sink in the model's main runs, so any that stays shuts the face, and limits the growth by assumption. A lack of deposition by the precursor alone, or a window's upper end, is therefore no sign that it's stable. In the other limit, if its carbon can also become graphite with no barrier, which may be too easy, the precursor alone first goes on depositing at 350 °C in rev-vdW-DF2. In rev-vdW-DF2 at 250 to 400 °C a dose converts or removes nearly all of the main solid in the one layer within reach, so with a deeper reach it might go on."}, {"member": "Ta(CH3O)5", "note": "None up to 923 K in rev-vdW-DF2, r²SCAN+rVV10, optB88-vdW and RPBE. The precursor's carbon has no sink in the model's main runs, so any that stays shuts the face, and limits the growth by assumption. A lack of deposition by the precursor alone, or a window's upper end, is therefore no sign that it's stable. In the other limit, if its carbon can also become graphite with no barrier, which may be too easy, the precursor alone still stops up to 650 °C in rev-vdW-DF2. Other residues, or fragments that don't reach bare C, can still shut the face, so that is no sign of stability either. Near or below the simulated amounts of O*, DFT's layers rebuild the face or react, so their saturation is unsure, and a real face may go on reacting."}, {"member": "Ta(N(CH3)2)5", "note": "None up to 923 K in rev-vdW-DF2, r²SCAN+rVV10, optB88-vdW and RPBE. Any metal from the precursor by itself grows at this compound face's rates, though it would soon cover the face, so such growth may be false. The precursor's carbon has no sink in the model's main runs, so any that stays shuts the face, and limits the growth by assumption. A lack of deposition by the precursor alone, or a window's upper end, is therefore no sign that it's stable. In the other limit, if its carbon can also become graphite with no barrier, which may be too easy, the precursor alone still stops up to 650 °C in rev-vdW-DF2. Other residues, or fragments that don't reach bare C, can still shut the face, so that is no sign of stability either."}, {"member": "TaBr5", "note": "None up to 923 K in optB88-vdW. That rate is an upper bound, and the pressure can be several powers of ten off, so any etching, onset or end of growth there is unsure. In rev-vdW-DF2 at 300 to 400 °C a dose converts or removes nearly all of the main solid in the one layer within reach, so with a deeper reach it might go on. Near or below the simulated amounts of Br*, DFT's layers rebuild the face or react, so their saturation is unsure, and a real face may go on reacting.", "r²SCAN+rVV10": 698.0, "RPBE": 848.0}, {"member": "TaCl5", "note": "None up to 923 K in optB88-vdW. That rate is an upper bound, and the pressure can be several powers of ten off, so any etching, onset or end of growth there is unsure. In rev-vdW-DF2 at 300 to 400 °C a dose converts or removes nearly all of the main solid in the one layer within reach, so with a deeper reach it might go on. Near or below the simulated amounts of Cl*, DFT's layers rebuild the face or react, so their saturation is unsure, and a real face may go on reacting.", "r²SCAN+rVV10": 648.0, "RPBE": 823.0}, {"member": "TaCp(CO)4", "note": "None up to 923 K in rev-vdW-DF2, r²SCAN+rVV10, optB88-vdW and RPBE. The precursor's carbon has no sink in the model's main runs, so any that stays shuts the face, and limits the growth by assumption. A lack of deposition by the precursor alone, or a window's upper end, is therefore no sign that it's stable. In the other limit, if its carbon can also become graphite with no barrier, which may be too easy, the precursor alone first goes on depositing at 550 °C in rev-vdW-DF2."}, {"member": "TaF5", "note": "None up to 923 K in optB88-vdW. AlF or AlF3 or TaF4 leaves as fast as its vapour pressure in the model allows at 375 to 450 °C in rev-vdW-DF2; 300 and 425 to 625 °C in r²SCAN+rVV10; 425 to 525 °C in optB88-vdW. That rate is an upper bound, and the pressure can be several powers of ten off, so any etching, onset or end of growth there is unsure. In rev-vdW-DF2 at 300 to 400 °C a dose converts or removes nearly all of the main solid in the one layer within reach, so with a deeper reach it might go on.", "r²SCAN+rVV10": 598.0, "RPBE": 873.0}, {"member": "TaI5", "note": "None up to 923 K in optB88-vdW and RPBE. Any metal from the precursor by itself grows at this compound face's rates, though it would soon cover the face, so such growth may be false. That rate is an upper bound, and the pressure can be several powers of ten off, so any etching, onset or end of growth there is unsure. In rev-vdW-DF2 TaI5's dose is over 10,000 times its vapour pressure at 50 °C, so it would probably just condense there. The model doesn't let it, so any growth there may be false. In rev-vdW-DF2 at 300 to 400 °C a dose converts or removes nearly all of the main solid in the one layer within reach, so with a deeper reach it might go on.", "r²SCAN+rVV10": 673.0}]}, {"quantity": "the lowest temperature at which the precursor by itself goes on depositing its metal, or a carbide, nitride, oxide or phosphide of it, in K", "methods_and_checks": ["Our own mean-field simulations of thermal ALD on one face of the film, every 25 °C from 50 to 650 °C, with rate constants from plane-wave DFT: rev-vdW-DF2's structures and vibrations, and each functional's single points. The model has only the film's own surface and buries free carbon only where a quantity says so, so it can miss the decomposition that ends a real window. It assumes that by-products never return, so that an uphill cycle can run, that a dose of Si or B limits itself, and that just one layer of a compound film can react in a cycle, and mixes freely. It also assumes that H and a co-reactant's own species don't crowd the precursor's, though in DFT's layers they do. Many windows rest on that, so a note gives rev-vdW-DF2's value with shared crowding where it differs. Each cycle has its own list of steps, whose choice can change a carbon-bearing precursor's growth hundreds of times, and decide whether there is any. A full layer can jam, since a step's products need their whole size in it, which can give a false lack of growth. Growth can be very sensitive to those sizes: making one residue 7% smaller cut one cycle's a hundredfold, and giving fragments that differ only in H their own sizes, in place of one, moved some onsets by over 200 K, in several functionals alike. Growth counts as the film's where it's near its composition, the precursor doesn't go on depositing with its residues, and no one foreign solid stays favoured, with over one atom a nm² of its foreign elements on the face, through all the doses (in unlimited growth, the precursor's) of the last cycle, or of most of the last ones where they swing. One usually is after some dose, so a real film may be impure. Growth doesn't count as self-limited where a longer dose of the precursor, or of a co-reactant with Al or Zn, was found to raise the deposit steeply, to several layers. All four functionals put every checked deposition from a halide, a carbonyl or RuO4 too far uphill, by about half of its enthalpy's mean size, so a lack of growth, or etching, may be false even where they agree. This model missed our pass mark against published processes (70% of each outcome right, and temperatures within 50 K, better than guessing their median and 75% in order). So did an earlier version, whose cases guided its changes. It ran at its own doses, on flat faces, and is fitted to no case, but wasn't built blind to any. Growth counted, self-limited or not, at any temperature that the paper tried, unless one foreign solid stayed favoured. The figures are rev-vdW-DF2's. Its new cases are too few for a pass. Of 6 processes that grew the metal, it grew it in 3, but all of those are just old cases with one more dose. In 6 that grew an oxide or a nitride, it grew no metal, but nothing else either. For 7 precursors, its temperatures of decomposition were a mean 219 K from the published ones (42% of the absolute temperature; +162 K with its sign), or 120 K (23%; +40 K) if their carbon can become graphite, against 85 K for guessing their median. Many of the published ones are only upper bounds, and one is disputed. On the old cases, which are no test of the changes, it grew the metal in 19 of the 24 that did (RPBE in 4, and rev-vdW-DF2 in 2 if every adsorbate crowds every other), and wrongly in 3 of the 11 that didn't. It was off by 78 K (16%; +58 K) in 18 lowest reported temperatures of growth, against 47 K for guessing, and by 267 K (50%; +255 K) in 8 of decomposition, or 126 K (24%; +37 K) with graphite, against 86 K. Temperatures outside 50 to 650 °C count as those ends, and without graphite 9 of the 15 precursors didn't decompose below 650 °C. Most of the processes that grew the metal burn the ligands of Ru, Rh or Ir, and none confirms the model's growth from a chloride, or of a silicide or an aluminide. The model also missed our pass mark on published processes for Co, Cu, Ni, Pt, W and four nitrides, with no silicide or aluminide among them. They were listed beforehand, but the model was then changed after runs on closely related cycles, and a few weren't calculated. In rev-vdW-DF2 it grew the metal in 13 of 15 that did (7 if every adsorbate crowds every other, and 4 in RPBE), though two of those were only a Cu precursor's own decomposition. The count stayed at 13 until more of nitrogen's steps were added, which made it 14, but that came after these results had been seen, so the gain is no test. It grew the metal in just 2 of 12 more that had been set aside as poorer tests. It grew a conducting nitride in 2 of 10 that did, and only from 450 °C. Of 28 that gave an oxide, another nitride or nothing, it wrongly grew the conductor in 11 (4 with that crowding), and nothing in 14. With O₂ or O₃ as the only co-reactant, all 12 processes of Co, Cu, Ni and W really gave oxides, but it gave the metal in 7. It was off by a mean 122 K (23% of the absolute temperature; +89 K with its sign) in 11 lowest reported temperatures of growth, most of all on the nitrides, against 79 K for guessing their median. In 11 temperatures of decomposition, many only bounds and none on Cu or Ni, it was off by 264 K (51%; +264 K), or 135 K (26%; +84 K) with graphite, against 66 K. Those figures count as 650 °C the 2 that didn't grow below that, and the 7 that didn't decompose (1 with graphite)."], "members": [{"member": "Ta((CH3)3CN)(N(CH3)2)3", "note": "No temperature can be given in RPBE. Any metal from the precursor by itself grows at this compound face's rates, though it would soon cover the face, so such growth may be false. The precursor's carbon has no sink in the model's main runs, so any that stays shuts the face, and limits the growth by assumption. A lack of deposition by the precursor alone, or a window's upper end, is therefore no sign that it's stable. In the other limit, if its carbon can also become graphite with no barrier, which may be too easy, the precursor alone first goes on depositing at 350 °C in rev-vdW-DF2.", "rev-vdW-DF2": 623.0, "r²SCAN+rVV10": 923.0, "optB88-vdW": 648.0}, {"member": "Ta(CH3)3Cl2", "note": "No temperature can be given in RPBE. With shared crowding, 648 K. Any metal from the precursor by itself grows at this compound face's rates, though it would soon cover the face, so such growth may be false. The precursor's carbon has no sink in the model's main runs, so any that stays shuts the face, and limits the growth by assumption. A lack of deposition by the precursor alone, or a window's upper end, is therefore no sign that it's stable. In the other limit, if its carbon can also become graphite with no barrier, which may be too easy, the precursor alone first goes on depositing at 350 °C in rev-vdW-DF2.", "rev-vdW-DF2": 623.0, "r²SCAN+rVV10": 873.0, "optB88-vdW": 623.0}, {"member": "Ta(CH3O)5", "note": "No temperature can be given in rev-vdW-DF2, r²SCAN+rVV10, optB88-vdW and RPBE. The precursor's carbon has no sink in the model's main runs, so any that stays shuts the face, and limits the growth by assumption. A lack of deposition by the precursor alone, or a window's upper end, is therefore no sign that it's stable. In the other limit, if its carbon can also become graphite with no barrier, which may be too easy, the precursor alone still stops up to 650 °C in rev-vdW-DF2. Other residues, or fragments that don't reach bare C, can still shut the face, so that is no sign of stability either. Near or below the simulated amounts of O*, DFT's layers rebuild the face or react, so their saturation is unsure, and a real face may go on reacting."}, {"member": "Ta(N(CH3)2)5", "note": "No temperature can be given in rev-vdW-DF2, r²SCAN+rVV10 and RPBE. Any metal from the precursor by itself grows at this compound face's rates, though it would soon cover the face, so such growth may be false. The precursor's carbon has no sink in the model's main runs, so any that stays shuts the face, and limits the growth by assumption. A lack of deposition by the precursor alone, or a window's upper end, is therefore no sign that it's stable. In the other limit, if its carbon can also become graphite with no barrier, which may be too easy, the precursor alone still stops up to 650 °C in rev-vdW-DF2. Other residues, or fragments that don't reach bare C, can still shut the face, so that is no sign of stability either.", "optB88-vdW": 748.0}, {"member": "TaBr5", "note": "None up to 923 K in rev-vdW-DF2, r²SCAN+rVV10, optB88-vdW and RPBE. TaBr4 leaves as fast as its vapour pressure in the model allows at 125 °C in rev-vdW-DF2; 125 °C in r²SCAN+rVV10; 175 °C in optB88-vdW. That rate is an upper bound, and the pressure can be several powers of ten off, so any etching, onset or end of growth there is unsure. Near or below the simulated amounts of Br*, DFT's layers rebuild the face or react, so their saturation is unsure, and a real face may go on reacting."}, {"member": "TaCl5", "note": "None up to 923 K in rev-vdW-DF2, r²SCAN+rVV10, optB88-vdW and RPBE. That rate is an upper bound, and the pressure can be several powers of ten off, so any etching, onset or end of growth there is unsure. Near or below the simulated amounts of Cl*, DFT's layers rebuild the face or react, so their saturation is unsure, and a real face may go on reacting."}, {"member": "TaCp(CO)4", "note": "No temperature can be given in rev-vdW-DF2, r²SCAN+rVV10, optB88-vdW and RPBE. The precursor's carbon has no sink in the model's main runs, so any that stays shuts the face, and limits the growth by assumption. A lack of deposition by the precursor alone, or a window's upper end, is therefore no sign that it's stable. In the other limit, if its carbon can also become graphite with no barrier, which may be too easy, the precursor alone first goes on depositing at 550 °C in rev-vdW-DF2."}, {"member": "TaF5", "note": "None up to 923 K in rev-vdW-DF2, r²SCAN+rVV10, optB88-vdW and RPBE. AlF or AlF3 leaves as fast as its vapour pressure in the model allows at 375 °C in rev-vdW-DF2; 425 to 450 and 500 °C in r²SCAN+rVV10; 425 °C in optB88-vdW. That rate is an upper bound, and the pressure can be several powers of ten off, so any etching, onset or end of growth there is unsure."}, {"member": "TaI5", "note": "None up to 923 K in rev-vdW-DF2, r²SCAN+rVV10 and optB88-vdW. Any metal from the precursor by itself grows at this compound face's rates, though it would soon cover the face, so such growth may be false. That rate is an upper bound, and the pressure can be several powers of ten off, so any etching, onset or end of growth there is unsure. In rev-vdW-DF2 TaI5's dose is over 10,000 times its vapour pressure at 50 °C, so it would probably just condense there. The model doesn't let it, so any growth there may be false.", "RPBE": 748.0}], "agreement": {"margin": 25.0, "all methods but RPBE": {"on_each_member's_sign": {"agree": 2, "disagree": 0}, "on_each_pair's_order": {"agree": 0, "disagree": 0, "too_close_to_tell": 1}}, "all methods": {"on_each_member's_sign": {"agree": 2, "disagree": 0}, "on_each_pair's_order": {"agree": 0, "disagree": 0, "too_close_to_tell": 1}}, "rev-vdW-DF2 against optB88-vdW": {"on_each_member's_sign": {"agree": 2, "disagree": 0}, "on_each_pair's_order": {"agree": 0, "disagree": 0, "too_close_to_tell": 1}, "mean_difference": -12.5, "mean_absolute_difference_as_percent_of_the_mean_size": 2.0, "mean_absolute_difference_in_changes_between_members_as_percent_of_their_mean_size": null}, "r²SCAN+rVV10 against optB88-vdW": {"on_each_member's_sign": {"agree": 2, "disagree": 0}, "on_each_pair's_order": {"agree": 0, "disagree": 0, "too_close_to_tell": 1}, "mean_difference": 262.0, "mean_absolute_difference_as_percent_of_the_mean_size": 41.3, "mean_absolute_difference_in_changes_between_members_as_percent_of_their_mean_size": null}}}, {"quantity": "the lowest temperature at which one dose of the precursor by itself leaves a C atom a nm² in broken ligands, in K", "methods_and_checks": ["Our own mean-field simulations of thermal ALD on one face of the film, every 25 °C from 50 to 650 °C, with rate constants from plane-wave DFT: rev-vdW-DF2's structures and vibrations, and each functional's single points. The model has only the film's own surface and buries free carbon only where a quantity says so, so it can miss the decomposition that ends a real window. It assumes that by-products never return, so that an uphill cycle can run, that a dose of Si or B limits itself, and that just one layer of a compound film can react in a cycle, and mixes freely. It also assumes that H and a co-reactant's own species don't crowd the precursor's, though in DFT's layers they do. Many windows rest on that, so a note gives rev-vdW-DF2's value with shared crowding where it differs. Each cycle has its own list of steps, whose choice can change a carbon-bearing precursor's growth hundreds of times, and decide whether there is any. A full layer can jam, since a step's products need their whole size in it, which can give a false lack of growth. Growth can be very sensitive to those sizes: making one residue 7% smaller cut one cycle's a hundredfold, and giving fragments that differ only in H their own sizes, in place of one, moved some onsets by over 200 K, in several functionals alike. Growth counts as the film's where it's near its composition, the precursor doesn't go on depositing with its residues, and no one foreign solid stays favoured, with over one atom a nm² of its foreign elements on the face, through all the doses (in unlimited growth, the precursor's) of the last cycle, or of most of the last ones where they swing. One usually is after some dose, so a real film may be impure. Growth doesn't count as self-limited where a longer dose of the precursor, or of a co-reactant with Al or Zn, was found to raise the deposit steeply, to several layers. All four functionals put every checked deposition from a halide, a carbonyl or RuO4 too far uphill, by about half of its enthalpy's mean size, so a lack of growth, or etching, may be false even where they agree. This model missed our pass mark against published processes (70% of each outcome right, and temperatures within 50 K, better than guessing their median and 75% in order). So did an earlier version, whose cases guided its changes. It ran at its own doses, on flat faces, and is fitted to no case, but wasn't built blind to any. Growth counted, self-limited or not, at any temperature that the paper tried, unless one foreign solid stayed favoured. The figures are rev-vdW-DF2's. Its new cases are too few for a pass. Of 6 processes that grew the metal, it grew it in 3, but all of those are just old cases with one more dose. In 6 that grew an oxide or a nitride, it grew no metal, but nothing else either. For 7 precursors, its temperatures of decomposition were a mean 219 K from the published ones (42% of the absolute temperature; +162 K with its sign), or 120 K (23%; +40 K) if their carbon can become graphite, against 85 K for guessing their median. Many of the published ones are only upper bounds, and one is disputed. On the old cases, which are no test of the changes, it grew the metal in 19 of the 24 that did (RPBE in 4, and rev-vdW-DF2 in 2 if every adsorbate crowds every other), and wrongly in 3 of the 11 that didn't. It was off by 78 K (16%; +58 K) in 18 lowest reported temperatures of growth, against 47 K for guessing, and by 267 K (50%; +255 K) in 8 of decomposition, or 126 K (24%; +37 K) with graphite, against 86 K. Temperatures outside 50 to 650 °C count as those ends, and without graphite 9 of the 15 precursors didn't decompose below 650 °C. Most of the processes that grew the metal burn the ligands of Ru, Rh or Ir, and none confirms the model's growth from a chloride, or of a silicide or an aluminide. The model also missed our pass mark on published processes for Co, Cu, Ni, Pt, W and four nitrides, with no silicide or aluminide among them. They were listed beforehand, but the model was then changed after runs on closely related cycles, and a few weren't calculated. In rev-vdW-DF2 it grew the metal in 13 of 15 that did (7 if every adsorbate crowds every other, and 4 in RPBE), though two of those were only a Cu precursor's own decomposition. The count stayed at 13 until more of nitrogen's steps were added, which made it 14, but that came after these results had been seen, so the gain is no test. It grew the metal in just 2 of 12 more that had been set aside as poorer tests. It grew a conducting nitride in 2 of 10 that did, and only from 450 °C. Of 28 that gave an oxide, another nitride or nothing, it wrongly grew the conductor in 11 (4 with that crowding), and nothing in 14. With O₂ or O₃ as the only co-reactant, all 12 processes of Co, Cu, Ni and W really gave oxides, but it gave the metal in 7. It was off by a mean 122 K (23% of the absolute temperature; +89 K with its sign) in 11 lowest reported temperatures of growth, most of all on the nitrides, against 79 K for guessing their median. In 11 temperatures of decomposition, many only bounds and none on Cu or Ni, it was off by 264 K (51%; +264 K), or 135 K (26%; +84 K) with graphite, against 66 K. Those figures count as 650 °C the 2 that didn't grow below that, and the 7 that didn't decompose (1 with graphite)."], "members": [{"member": "Ta((CH3)3CN)(N(CH3)2)3", "note": "None up to 923 K in RPBE. Any metal from the precursor by itself grows at this compound face's rates, though it would soon cover the face, so such growth may be false. The precursor's carbon has no sink in the model's main runs, so any that stays shuts the face, and limits the growth by assumption. A lack of deposition by the precursor alone, or a window's upper end, is therefore no sign that it's stable. In the other limit, if its carbon can also become graphite with no barrier, which may be too easy, the precursor alone first goes on depositing at 350 °C in rev-vdW-DF2.", "rev-vdW-DF2": 748.0}, {"member": "Ta(CH3)3Cl2", "note": "None up to 923 K in rev-vdW-DF2, r²SCAN+rVV10 and RPBE. Any metal from the precursor by itself grows at this compound face's rates, though it would soon cover the face, so such growth may be false. The precursor's carbon has no sink in the model's main runs, so any that stays shuts the face, and limits the growth by assumption. A lack of deposition by the precursor alone, or a window's upper end, is therefore no sign that it's stable. In the other limit, if its carbon can also become graphite with no barrier, which may be too easy, the precursor alone first goes on depositing at 350 °C in rev-vdW-DF2."}, {"member": "Ta(CH3O)5", "note": "None up to 923 K in rev-vdW-DF2, r²SCAN+rVV10 and RPBE. The precursor's carbon has no sink in the model's main runs, so any that stays shuts the face, and limits the growth by assumption. A lack of deposition by the precursor alone, or a window's upper end, is therefore no sign that it's stable. In the other limit, if its carbon can also become graphite with no barrier, which may be too easy, the precursor alone still stops up to 650 °C in rev-vdW-DF2. Other residues, or fragments that don't reach bare C, can still shut the face, so that is no sign of stability either. Near or below the simulated amounts of O*, DFT's layers rebuild the face or react, so their saturation is unsure, and a real face may go on reacting."}, {"member": "Ta(N(CH3)2)5", "note": "None up to 923 K in rev-vdW-DF2 and RPBE. Any metal from the precursor by itself grows at this compound face's rates, though it would soon cover the face, so such growth may be false. The precursor's carbon has no sink in the model's main runs, so any that stays shuts the face, and limits the growth by assumption. A lack of deposition by the precursor alone, or a window's upper end, is therefore no sign that it's stable. In the other limit, if its carbon can also become graphite with no barrier, which may be too easy, the precursor alone still stops up to 650 °C in rev-vdW-DF2. Other residues, or fragments that don't reach bare C, can still shut the face, so that is no sign of stability either.", "optB88-vdW": 473.0}, {"member": "TaCp(CO)4", "note": "None up to 923 K in RPBE. The precursor's carbon has no sink in the model's main runs, so any that stays shuts the face, and limits the growth by assumption. A lack of deposition by the precursor alone, or a window's upper end, is therefore no sign that it's stable. In the other limit, if its carbon can also become graphite with no barrier, which may be too easy, the precursor alone first goes on depositing at 550 °C in rev-vdW-DF2.", "rev-vdW-DF2": 623.0, "optB88-vdW": 623.0}]}, {"quantity": "the lowest temperature at which the precursor by itself goes on depositing if its carbon can also become graphite with no barrier, in K", "methods_and_checks": ["Our own mean-field simulations of thermal ALD on one face of the film, every 25 °C from 50 to 650 °C, with rate constants from plane-wave DFT: rev-vdW-DF2's structures and vibrations, and each functional's single points. The model has only the film's own surface and buries free carbon only where a quantity says so, so it can miss the decomposition that ends a real window. It assumes that by-products never return, so that an uphill cycle can run, that a dose of Si or B limits itself, and that just one layer of a compound film can react in a cycle, and mixes freely. It also assumes that H and a co-reactant's own species don't crowd the precursor's, though in DFT's layers they do. Many windows rest on that, so a note gives rev-vdW-DF2's value with shared crowding where it differs. Each cycle has its own list of steps, whose choice can change a carbon-bearing precursor's growth hundreds of times, and decide whether there is any. A full layer can jam, since a step's products need their whole size in it, which can give a false lack of growth. Growth can be very sensitive to those sizes: making one residue 7% smaller cut one cycle's a hundredfold, and giving fragments that differ only in H their own sizes, in place of one, moved some onsets by over 200 K, in several functionals alike. Growth counts as the film's where it's near its composition, the precursor doesn't go on depositing with its residues, and no one foreign solid stays favoured, with over one atom a nm² of its foreign elements on the face, through all the doses (in unlimited growth, the precursor's) of the last cycle, or of most of the last ones where they swing. One usually is after some dose, so a real film may be impure. Growth doesn't count as self-limited where a longer dose of the precursor, or of a co-reactant with Al or Zn, was found to raise the deposit steeply, to several layers. All four functionals put every checked deposition from a halide, a carbonyl or RuO4 too far uphill, by about half of its enthalpy's mean size, so a lack of growth, or etching, may be false even where they agree. This model missed our pass mark against published processes (70% of each outcome right, and temperatures within 50 K, better than guessing their median and 75% in order). So did an earlier version, whose cases guided its changes. It ran at its own doses, on flat faces, and is fitted to no case, but wasn't built blind to any. Growth counted, self-limited or not, at any temperature that the paper tried, unless one foreign solid stayed favoured. The figures are rev-vdW-DF2's. Its new cases are too few for a pass. Of 6 processes that grew the metal, it grew it in 3, but all of those are just old cases with one more dose. In 6 that grew an oxide or a nitride, it grew no metal, but nothing else either. For 7 precursors, its temperatures of decomposition were a mean 219 K from the published ones (42% of the absolute temperature; +162 K with its sign), or 120 K (23%; +40 K) if their carbon can become graphite, against 85 K for guessing their median. Many of the published ones are only upper bounds, and one is disputed. On the old cases, which are no test of the changes, it grew the metal in 19 of the 24 that did (RPBE in 4, and rev-vdW-DF2 in 2 if every adsorbate crowds every other), and wrongly in 3 of the 11 that didn't. It was off by 78 K (16%; +58 K) in 18 lowest reported temperatures of growth, against 47 K for guessing, and by 267 K (50%; +255 K) in 8 of decomposition, or 126 K (24%; +37 K) with graphite, against 86 K. Temperatures outside 50 to 650 °C count as those ends, and without graphite 9 of the 15 precursors didn't decompose below 650 °C. Most of the processes that grew the metal burn the ligands of Ru, Rh or Ir, and none confirms the model's growth from a chloride, or of a silicide or an aluminide. The model also missed our pass mark on published processes for Co, Cu, Ni, Pt, W and four nitrides, with no silicide or aluminide among them. They were listed beforehand, but the model was then changed after runs on closely related cycles, and a few weren't calculated. In rev-vdW-DF2 it grew the metal in 13 of 15 that did (7 if every adsorbate crowds every other, and 4 in RPBE), though two of those were only a Cu precursor's own decomposition. The count stayed at 13 until more of nitrogen's steps were added, which made it 14, but that came after these results had been seen, so the gain is no test. It grew the metal in just 2 of 12 more that had been set aside as poorer tests. It grew a conducting nitride in 2 of 10 that did, and only from 450 °C. Of 28 that gave an oxide, another nitride or nothing, it wrongly grew the conductor in 11 (4 with that crowding), and nothing in 14. With O₂ or O₃ as the only co-reactant, all 12 processes of Co, Cu, Ni and W really gave oxides, but it gave the metal in 7. It was off by a mean 122 K (23% of the absolute temperature; +89 K with its sign) in 11 lowest reported temperatures of growth, most of all on the nitrides, against 79 K for guessing their median. In 11 temperatures of decomposition, many only bounds and none on Cu or Ni, it was off by 264 K (51%; +264 K), or 135 K (26%; +84 K) with graphite, against 66 K. Those figures count as 650 °C the 2 that didn't grow below that, and the 7 that didn't decompose (1 with graphite)."], "members": [{"member": "Ta((CH3)3CN)(N(CH3)2)3", "note": "No temperature can be given in RPBE. Any metal from the precursor by itself grows at this compound face's rates, though it would soon cover the face, so such growth may be false. The precursor's carbon has no sink in the model's main runs, so any that stays shuts the face, and limits the growth by assumption. A lack of deposition by the precursor alone, or a window's upper end, is therefore no sign that it's stable. In the other limit, if its carbon can also become graphite with no barrier, which may be too easy, the precursor alone first goes on depositing at 350 °C in rev-vdW-DF2.", "rev-vdW-DF2": 623.0, "r²SCAN+rVV10": 648.0, "optB88-vdW": 648.0}, {"member": "Ta(CH3)3Cl2", "note": "No temperature can be given in RPBE. Any metal from the precursor by itself grows at this compound face's rates, though it would soon cover the face, so such growth may be false. The precursor's carbon has no sink in the model's main runs, so any that stays shuts the face, and limits the growth by assumption. A lack of deposition by the precursor alone, or a window's upper end, is therefore no sign that it's stable. In the other limit, if its carbon can also become graphite with no barrier, which may be too easy, the precursor alone first goes on depositing at 350 °C in rev-vdW-DF2.", "rev-vdW-DF2": 623.0, "r²SCAN+rVV10": 873.0, "optB88-vdW": 623.0}, {"member": "Ta(CH3O)5", "note": "No temperature can be given in rev-vdW-DF2, r²SCAN+rVV10, optB88-vdW and RPBE. The precursor's carbon has no sink in the model's main runs, so any that stays shuts the face, and limits the growth by assumption. A lack of deposition by the precursor alone, or a window's upper end, is therefore no sign that it's stable. In the other limit, if its carbon can also become graphite with no barrier, which may be too easy, the precursor alone still stops up to 650 °C in rev-vdW-DF2. Other residues, or fragments that don't reach bare C, can still shut the face, so that is no sign of stability either. Near or below the simulated amounts of O*, DFT's layers rebuild the face or react, so their saturation is unsure, and a real face may go on reacting."}, {"member": "Ta(N(CH3)2)5", "note": "No temperature can be given in rev-vdW-DF2, r²SCAN+rVV10 and RPBE. Any metal from the precursor by itself grows at this compound face's rates, though it would soon cover the face, so such growth may be false. The precursor's carbon has no sink in the model's main runs, so any that stays shuts the face, and limits the growth by assumption. A lack of deposition by the precursor alone, or a window's upper end, is therefore no sign that it's stable. In the other limit, if its carbon can also become graphite with no barrier, which may be too easy, the precursor alone still stops up to 650 °C in rev-vdW-DF2. Other residues, or fragments that don't reach bare C, can still shut the face, so that is no sign of stability either.", "optB88-vdW": 748.0}, {"member": "TaCp(CO)4", "note": "No temperature can be given in r²SCAN+rVV10 and RPBE. With shared crowding, 848 K. The precursor's carbon has no sink in the model's main runs, so any that stays shuts the face, and limits the growth by assumption. A lack of deposition by the precursor alone, or a window's upper end, is therefore no sign that it's stable. In the other limit, if its carbon can also become graphite with no barrier, which may be too easy, the precursor alone first goes on depositing at 550 °C in rev-vdW-DF2.", "rev-vdW-DF2": 823.0}]}, {"quantity": "the width of the film's window of self-limited growth up to 400 °C, in K (25 for each temperature in it)", "methods_and_checks": ["Our own mean-field simulations of thermal ALD on one face of the film, every 25 °C from 50 to 650 °C, with rate constants from plane-wave DFT: rev-vdW-DF2's structures and vibrations, and each functional's single points. The model has only the film's own surface and buries free carbon only where a quantity says so, so it can miss the decomposition that ends a real window. It assumes that by-products never return, so that an uphill cycle can run, that a dose of Si or B limits itself, and that just one layer of a compound film can react in a cycle, and mixes freely. It also assumes that H and a co-reactant's own species don't crowd the precursor's, though in DFT's layers they do. Many windows rest on that, so a note gives rev-vdW-DF2's value with shared crowding where it differs. Each cycle has its own list of steps, whose choice can change a carbon-bearing precursor's growth hundreds of times, and decide whether there is any. A full layer can jam, since a step's products need their whole size in it, which can give a false lack of growth. Growth can be very sensitive to those sizes: making one residue 7% smaller cut one cycle's a hundredfold, and giving fragments that differ only in H their own sizes, in place of one, moved some onsets by over 200 K, in several functionals alike. Growth counts as the film's where it's near its composition, the precursor doesn't go on depositing with its residues, and no one foreign solid stays favoured, with over one atom a nm² of its foreign elements on the face, through all the doses (in unlimited growth, the precursor's) of the last cycle, or of most of the last ones where they swing. One usually is after some dose, so a real film may be impure. Growth doesn't count as self-limited where a longer dose of the precursor, or of a co-reactant with Al or Zn, was found to raise the deposit steeply, to several layers. All four functionals put every checked deposition from a halide, a carbonyl or RuO4 too far uphill, by about half of its enthalpy's mean size, so a lack of growth, or etching, may be false even where they agree. This model missed our pass mark against published processes (70% of each outcome right, and temperatures within 50 K, better than guessing their median and 75% in order). So did an earlier version, whose cases guided its changes. It ran at its own doses, on flat faces, and is fitted to no case, but wasn't built blind to any. Growth counted, self-limited or not, at any temperature that the paper tried, unless one foreign solid stayed favoured. The figures are rev-vdW-DF2's. Its new cases are too few for a pass. Of 6 processes that grew the metal, it grew it in 3, but all of those are just old cases with one more dose. In 6 that grew an oxide or a nitride, it grew no metal, but nothing else either. For 7 precursors, its temperatures of decomposition were a mean 219 K from the published ones (42% of the absolute temperature; +162 K with its sign), or 120 K (23%; +40 K) if their carbon can become graphite, against 85 K for guessing their median. Many of the published ones are only upper bounds, and one is disputed. On the old cases, which are no test of the changes, it grew the metal in 19 of the 24 that did (RPBE in 4, and rev-vdW-DF2 in 2 if every adsorbate crowds every other), and wrongly in 3 of the 11 that didn't. It was off by 78 K (16%; +58 K) in 18 lowest reported temperatures of growth, against 47 K for guessing, and by 267 K (50%; +255 K) in 8 of decomposition, or 126 K (24%; +37 K) with graphite, against 86 K. Temperatures outside 50 to 650 °C count as those ends, and without graphite 9 of the 15 precursors didn't decompose below 650 °C. Most of the processes that grew the metal burn the ligands of Ru, Rh or Ir, and none confirms the model's growth from a chloride, or of a silicide or an aluminide. The model also missed our pass mark on published processes for Co, Cu, Ni, Pt, W and four nitrides, with no silicide or aluminide among them. They were listed beforehand, but the model was then changed after runs on closely related cycles, and a few weren't calculated. In rev-vdW-DF2 it grew the metal in 13 of 15 that did (7 if every adsorbate crowds every other, and 4 in RPBE), though two of those were only a Cu precursor's own decomposition. The count stayed at 13 until more of nitrogen's steps were added, which made it 14, but that came after these results had been seen, so the gain is no test. It grew the metal in just 2 of 12 more that had been set aside as poorer tests. It grew a conducting nitride in 2 of 10 that did, and only from 450 °C. Of 28 that gave an oxide, another nitride or nothing, it wrongly grew the conductor in 11 (4 with that crowding), and nothing in 14. With O₂ or O₃ as the only co-reactant, all 12 processes of Co, Cu, Ni and W really gave oxides, but it gave the metal in 7. It was off by a mean 122 K (23% of the absolute temperature; +89 K with its sign) in 11 lowest reported temperatures of growth, most of all on the nitrides, against 79 K for guessing their median. In 11 temperatures of decomposition, many only bounds and none on Cu or Ni, it was off by 264 K (51%; +264 K), or 135 K (26%; +84 K) with graphite, against 66 K. Those figures count as 650 °C the 2 that didn't grow below that, and the 7 that didn't decompose (1 with graphite)."], "members": [{"member": "Ta((CH3)3CN)(N(CH3)2)3", "note": "Any metal from the precursor by itself grows at this compound face's rates, though it would soon cover the face, so such growth may be false. The precursor's carbon has no sink in the model's main runs, so any that stays shuts the face, and limits the growth by assumption. A lack of deposition by the precursor alone, or a window's upper end, is therefore no sign that it's stable. In the other limit, if its carbon can also become graphite with no barrier, which may be too easy, the precursor alone first goes on depositing at 350 °C in rev-vdW-DF2.", "r²SCAN+rVV10": 0.0, "optB88-vdW": 0.0, "RPBE": 0.0}, {"member": "Ta(CH3)3Cl2", "note": "Any metal from the precursor by itself grows at this compound face's rates, though it would soon cover the face, so such growth may be false. The precursor's carbon has no sink in the model's main runs, so any that stays shuts the face, and limits the growth by assumption. A lack of deposition by the precursor alone, or a window's upper end, is therefore no sign that it's stable. In the other limit, if its carbon can also become graphite with no barrier, which may be too easy, the precursor alone first goes on depositing at 350 °C in rev-vdW-DF2. In rev-vdW-DF2 at 250 to 400 °C a dose converts or removes nearly all of the main solid in the one layer within reach, so with a deeper reach it might go on.", "optB88-vdW": 0.0, "RPBE": 0.0}, {"member": "Ta(CH3O)5", "note": "The precursor's carbon has no sink in the model's main runs, so any that stays shuts the face, and limits the growth by assumption. A lack of deposition by the precursor alone, or a window's upper end, is therefore no sign that it's stable. In the other limit, if its carbon can also become graphite with no barrier, which may be too easy, the precursor alone still stops up to 650 °C in rev-vdW-DF2. Other residues, or fragments that don't reach bare C, can still shut the face, so that is no sign of stability either. Near or below the simulated amounts of O*, DFT's layers rebuild the face or react, so their saturation is unsure, and a real face may go on reacting.", "r²SCAN+rVV10": 0.0, "optB88-vdW": 0.0, "RPBE": 0.0}, {"member": "Ta(N(CH3)2)5", "note": "Any metal from the precursor by itself grows at this compound face's rates, though it would soon cover the face, so such growth may be false. The precursor's carbon has no sink in the model's main runs, so any that stays shuts the face, and limits the growth by assumption. A lack of deposition by the precursor alone, or a window's upper end, is therefore no sign that it's stable. In the other limit, if its carbon can also become graphite with no barrier, which may be too easy, the precursor alone still stops up to 650 °C in rev-vdW-DF2. Other residues, or fragments that don't reach bare C, can still shut the face, so that is no sign of stability either.", "r²SCAN+rVV10": 0.0, "optB88-vdW": 0.0, "RPBE": 0.0}, {"member": "TaBr5", "note": "That rate is an upper bound, and the pressure can be several powers of ten off, so any etching, onset or end of growth there is unsure. In rev-vdW-DF2 at 300 to 400 °C a dose converts or removes nearly all of the main solid in the one layer within reach, so with a deeper reach it might go on. Near or below the simulated amounts of Br*, DFT's layers rebuild the face or react, so their saturation is unsure, and a real face may go on reacting.", "r²SCAN+rVV10": 0.0, "optB88-vdW": 0.0, "RPBE": 0.0}, {"member": "TaCl5", "note": "That rate is an upper bound, and the pressure can be several powers of ten off, so any etching, onset or end of growth there is unsure. In rev-vdW-DF2 at 300 to 400 °C a dose converts or removes nearly all of the main solid in the one layer within reach, so with a deeper reach it might go on. Near or below the simulated amounts of Cl*, DFT's layers rebuild the face or react, so their saturation is unsure, and a real face may go on reacting.", "r²SCAN+rVV10": 50.0, "optB88-vdW": 0.0, "RPBE": 0.0}, {"member": "TaCp(CO)4", "note": "The precursor's carbon has no sink in the model's main runs, so any that stays shuts the face, and limits the growth by assumption. A lack of deposition by the precursor alone, or a window's upper end, is therefore no sign that it's stable. In the other limit, if its carbon can also become graphite with no barrier, which may be too easy, the precursor alone first goes on depositing at 550 °C in rev-vdW-DF2.", "r²SCAN+rVV10": 0.0, "optB88-vdW": 0.0, "RPBE": 0.0}, {"member": "TaF5", "note": "AlF or AlF3 or TaF4 leaves as fast as its vapour pressure in the model allows at 375 to 450 °C in rev-vdW-DF2; 300 and 425 to 625 °C in r²SCAN+rVV10; 425 to 525 °C in optB88-vdW. That rate is an upper bound, and the pressure can be several powers of ten off, so any etching, onset or end of growth there is unsure. In rev-vdW-DF2 at 300 to 400 °C a dose converts or removes nearly all of the main solid in the one layer within reach, so with a deeper reach it might go on.", "optB88-vdW": 0.0, "RPBE": 0.0}, {"member": "TaI5", "note": "Any metal from the precursor by itself grows at this compound face's rates, though it would soon cover the face, so such growth may be false. That rate is an upper bound, and the pressure can be several powers of ten off, so any etching, onset or end of growth there is unsure. In rev-vdW-DF2 TaI5's dose is over 10,000 times its vapour pressure at 50 °C, so it would probably just condense there. The model doesn't let it, so any growth there may be false. In rev-vdW-DF2 at 300 to 400 °C a dose converts or removes nearly all of the main solid in the one layer within reach, so with a deeper reach it might go on.", "r²SCAN+rVV10": 25.0, "optB88-vdW": 0.0, "RPBE": 0.0}]}]}